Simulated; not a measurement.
{"material": "Fd-3m ScNi₂(100) on P-31m CaSb₂O₆(10-12)", "family": "metals on semiconductors and insulators", "design": {"substrate": "CaSb2O6", "film": "ScNi2", "fit": 1}, "method": "One abrupt interface between two stoichiometric slabs in vacuum, at 0 K, with the film strained to the substrate. Indices are on the axes of each space group's standard setting. Each crystal was relaxed beforehand in r²SCAN+rVV10 in VASP. The learned potential PET-MAD ranked its faces and endings, and with D3 chose the arrangement, and but for magnetic metals and some other magnets set the film's thinning and inner displacements and each slab's far face, which DFT holds as they are. r²SCAN+rVV10 in our DFT code (PAW, 480 eV, dipole correction) relaxed up to 6 Å on each side of the interface, and the same atoms of each slab alone, for up to three pairs of endings. The values are those of the pair with the highest work of separation less the cost of its two cuts, which is the potential's less what the bare slabs gain in DFT. Band edges are those of the unstrained bulk crystals in HSE06, plus any spin–orbit shift from r²SCAN in VASP, lined up by the atoms' potentials in each slab's middle, and followed to the interface along any field there.", "check_against_measurements": {"summary": "The barriers were compared with published measurements on 249 pairs, whatever face was measured and with a pair's two barriers related by its measured gap, and were 0.45 eV off for electrons and 0.53 for holes (root mean square), with the largest misses on wide gaps. Their differences between two substrates under one metal beat predicting none, though for electrons only narrowly without the gaps of over 5 eV, but those between two metals on one substrate didn't: they were 0.44 eV off against 0.38, though 70% of those measured at 0.2 eV or more had the right sign. The works were compared with those of 62 pairs, mostly from liquid drops on ceramics or glass and then raised by 28% (the median by which the solid metals' calculated surface energies exceed their liquids' measured surface tensions), and were 0.76 J/m² too high on average, most of all on nitrides, SiC and diamond, and their differences were worse than predicting none (1.04 against 0.54 J/m²). The dipole is unchecked. Where two metals' barriers were calculated to differ by 0.65 eV or more, the measured difference was typically a third of that, so a ranking of metals is the calculation's, and may not hold in real contacts. The 25 electron barriers that were calculated at 0.6 eV or less, with 1.5 eV or more for holes, were 0.5 eV too low on average. About a fifth of the library was added after this comparison: most of its magnets, ordered alloys and semimetals, every crystal of over 24 atoms, and those with Pr, Nd or a noble gas. Eleven electron barriers with those metals, seven of them Cr's, were then 0.77 eV off, or 0.43 without Cr on BN, which was 2.2 eV too low. Three more were stopped unfinished.", "properties": {"electron barrier": {"bar": "missed, with an error in a change of substrate of 0.63 eV, against a bar of 0.40 and 1.31 for predicting no change", "least_change_taken_as_resolved": "0.65 eV"}, "hole barrier": {"bar": "missed, with an error in a change of substrate of 0.80 eV, against a bar of 0.40 and 1.71 for predicting no change", "least_change_taken_as_resolved": "0.8 eV"}}, "failed": {"a barrier's change between two metals on one substrate": "an error of 0.44 eV, against a bar of 0.40 and 0.38 for predicting no change", "work of separation": "an error in a change of 1.04 J/m², against a bar of 0.45 and 0.54 for predicting no change"}}, "known_limit": "Against measurements of liquid metals on crystals with a gap, this method's works of separation did worse than predicting no change. They are those of ideal, clean faces, and can be many times the measured ones, above all on diamond, SiC and nitrides.", "warnings": ["Nothing tests how far the two crystals would react in time, or whether this interface could be grown. Other faces, endings or oxygen contents can give very different values."], "caution": "Some of these results are doubtful; see the notes after them.", "substrate": {"formula": "CaSb2O6", "space_group": "P-31m", "lattice_lengths_A": [5.253, 5.253, 4.989], "face": "(10-12)", "cells_in_the_ending": 1, "outer_planes_before_relaxing": "SbO, O₂ at 0.7 Å, CaO at 1.0 Å, O at 1.4 Å (the cut goes through a plane of SbO₂, and leaves it partly filled, with SbO)", "on_the_relaxed_bare_face": "each element's outermost atom lies at a depth of 0.0 Å for O, 0.8 Å for Sb and 1.2 Å for Ca", "hse06_gap_eV": 4.8, "r2scan_rvv10_gap_without_spin_orbit_coupling_eV": 3.64, "spin_orbit_coupling_included": true, "bare_ionisation_energy_eV": 8.83, "bare_electron_affinity_eV": 4.03}, "film": {"formula": "ScNi2", "space_group": "Fd-3m", "lattice_lengths_A": [6.838, 6.838, 6.838], "face": "(100)", "cells_in_the_ending": 1, "outer_planes_before_relaxing": "Sc, Ni₂ at 0.9 Å, Sc at 1.7 Å, Ni₂ at 2.6 Å", "on_the_relaxed_bare_face": "each element's outermost atom lies at a depth of 0.0 Å for Sc and 0.9 Å for Ni", "note": "The lattice lengths are the unstrained crystal's, and the bare levels the strained film's.", "bare_work_function_eV": 3.22}, "fit": "5 cells of ScNi₂(100) on 2 of CaSb₂O₆(10-12), with [031] along [10-1-1], in 109.0 Å² and 267 atoms; the film is strained by −2.8% and −4.0% in the plane and +3.7% along its normal", "values": {"electron_barrier_eV": 0.07, "hole_barrier_eV": 4.74, "work_of_separation_J_per_m2": 4.56, "shortest_distance_across_A": 1.96, "interface_dipole_eV": -0.88}, "standard_errors": {"electron_barrier_eV": 0.2, "hole_barrier_eV": 0.2, "interface_dipole_eV": 0.2}, "definitions": {"electron_barrier_eV": "The substrate's conduction edge less the Fermi level.", "hole_barrier_eV": "The Fermi level less the substrate's valence edge.", "work_of_separation_J_per_m2": "The energy to part the interface into two relaxed slabs, with the film still strained.", "shortest_distance_across_A": "The shortest distance between an atom of the substrate and one of the film.", "interface_dipole_eV": "How far joining raises the film's levels against the substrate's, from where a common vacuum level puts them.", "standard_errors": "Rough allowances for tied endings, a field in a slab, charge in r²SCAN's bands or a semimetal's gap on the k-mesh. They aren't statistical, and leave out the method's own error."}, "search": ["the learned potential PET-MAD, with D3's dispersion, relaxed 64 placings of 3 pairs of endings, and has a work of separation of 4.48 J/m² for this one", "CaSb₂O₆ ends, before relaxing and in one cell of its face, in SbO, O₂ at 0.7 Å, CaO at 1.0 Å, O at 1.4 Å (the cut goes through a plane of SbO₂, and leaves it partly filled, with SbO)", "ScNi₂ ends, before relaxing and in one cell of its face, in Sc, Ni₂ at 0.9 Å, Sc at 1.7 Å, Ni₂ at 2.6 Å"], "other_endings": [], "bonding": "shortest distance across 1.96 Å (Ni–O, the film's atom first); contacts within 1.17 times their covalent radii and 0.7 Å of both atoms' shortest: Ni–O 4.6 per nm² at 1.96–2.19 Å, Sc–O 22.9 per nm² at 1.98–2.39 Å, Ni–Sb 5.5 per nm² at 2.40–2.76 Å", "structure": {"cell_A": [[0.0, 10.377, 0.0], [-10.506, 0.0, 0.0], [0.0, 0.0, 46.08]], "symbols": "O Sb O O Ca O O Sb O O Sb O O Ca O O Sb O O Sb O O Ca O O Sb O O Sb O O Ca O O Sb O O Sb O O Ca O O Sb O O Sb O O Ca O O Sb O O Sb O O Ca O O Sb O O Sb O O Ca O O Sb O O Sb O O Ca O O Sb O O Sb O O Ca O O Sb O O Sb O O Ca O O Sb O O Sb O O Ca O O Sb O O Sb O O Ca O O Sb O O Sb O O Ca O O Sb O O Sb O O Ca O O Sb O O Sb O O Ca O O Sb O O Sb O O Ca O O Sb O O Sb O O Ca O O Sb O Ni Ni Sc Ni Ni Sc Ni Ni Sc Ni Ni Sc Ni Ni Sc Ni Ni Sc Ni Ni Sc Ni Ni Sc Ni Ni Sc Ni Ni Sc Ni Ni Sc Ni Ni Sc Ni Ni Sc Ni Ni Sc Ni Ni Sc Ni Ni Sc Ni Ni Sc Ni Ni Sc Ni Ni Sc Ni Ni Sc Ni Ni Sc Ni Ni Sc Ni Ni Sc Ni Ni Sc Ni Ni Sc Ni Ni Sc Ni Ni Sc Ni Ni Sc Ni Ni Sc Ni Ni Sc Ni Ni Sc Ni Ni Sc Ni Ni Sc Ni Ni Sc Ni Ni Sc", "substrate_atoms": 162, "positions_from_the_learned_potential_A": [[-4.79, 4.65, 7.04], [-4.94, 2.86, 7.82], [-0.46, 1.28, 7.21], [-1.65, 6.51, 7.82], [-0.07, 9.67, 8.24], [-3.26, 2.41, 8.42], [-4.32, 7.49, 8.37], [-0.05, 5.73, 8.66], [-0.67, 3.85, 9.2], [-2.01, 9.0, 9.23], [-2.65, 7.09, 9.41], [-3.63, 5.38, 9.71], [-4.31, 0.02, 10.14], [-2.61, 3.29, 10.34], [-0.99, 6.44, 10.32], [-1.65, 1.06, 10.7], [-2.64, 9.73, 10.99], [-3.34, 7.88, 11.14], [-4.55, 2.53, 11.53], [-5.26, 0.68, 11.76], [-0.97, 9.32, 12.01], [-1.65, 4.02, 12.33], [-0.02, 7.16, 12.41], [-3.59, 0.02, 12.63], [-4.29, 5.05, 12.9], [-0.0, 3.34, 13.21], [-0.69, 1.48, 13.43], [-1.93, 6.52, 13.71], [-2.63, 4.67, 13.93], [-3.59, 2.95, 14.24], [-4.29, 7.99, 14.51], [-2.63, 0.81, 14.66], [-0.97, 4.01, 14.82], [-1.66, 9.04, 15.09], [-2.63, 7.33, 15.39], [-3.32, 5.47, 15.62], [-4.56, 0.13, 15.89], [-5.25, 8.66, 16.12], [-0.97, 6.94, 16.43], [-1.66, 1.6, 16.7], [-0.0, 4.8, 16.85], [-3.59, 7.99, 17.0], [-4.29, 2.66, 17.28], [-0.0, 0.94, 17.58], [-0.69, 9.46, 17.81], [-1.93, 4.12, 18.08], [-2.63, 2.27, 18.31], [-3.59, 0.55, 18.61], [-4.29, 5.59, 18.89], [-2.63, 8.79, 19.04], [-0.97, 1.61, 19.19], [-1.66, 6.64, 19.46], [-2.63, 4.93, 19.77], [-3.32, 3.07, 20.0], [-4.56, 8.11, 20.27], [-5.25, 6.26, 20.5], [-0.97, 4.54, 20.8], [-1.7, 9.59, 21.13], [-0.03, 2.45, 21.18], [-3.61, 5.57, 21.4], [-4.36, 0.35, 22.0], [-0.01, 8.9, 21.94], [-0.69, 7.04, 22.24], [-1.86, 1.69, 22.61], [-2.56, 10.22, 22.79], [-3.62, 8.55, 23.05], [-4.42, 2.9, 23.58], [-2.79, 6.35, 23.38], [-0.93, 9.49, 23.61], [-1.75, 4.31, 23.71], [-2.5, 2.63, 24.24], [-3.12, 0.63, 24.58], [-4.15, 5.48, 25.07], [-5.27, 3.92, 25.16], [-1.14, 1.97, 25.62], [-1.66, 9.49, 26.83], [-5.3, 0.72, 24.39], [-3.53, 3.04, 25.96], [-4.5, 0.87, 27.51], [-1.56, 7.23, 26.39], [-1.58, 4.3, 27.61], [-10.04, 4.65, 7.04], [-10.2, 2.86, 7.82], [-5.71, 1.28, 7.21], [-6.9, 6.51, 7.82], [-5.32, 9.67, 8.24], [-8.51, 2.41, 8.42], [-9.57, 7.49, 8.37], [-5.31, 5.73, 8.66], [-5.93, 3.85, 9.2], [-7.26, 9.0, 9.23], [-7.91, 7.09, 9.41], [-8.89, 5.38, 9.71], [-9.57, 0.02, 10.14], [-7.87, 3.29, 10.34], [-6.24, 6.44, 10.32], [-6.9, 1.06, 10.7], [-7.89, 9.73, 10.99], [-8.6, 7.88, 11.14], [-9.81, 2.53, 11.53], [-0.01, 0.68, 11.76], [-6.22, 9.32, 12.01], [-6.9, 4.02, 12.33], [-5.27, 7.16, 12.41], [-8.85, 0.02, 12.63], [-9.54, 5.05, 12.9], [-5.25, 3.34, 13.21], [-5.95, 1.48, 13.43], [-7.19, 6.52, 13.71], [-7.88, 4.67, 13.93], [-8.85, 2.95, 14.24], [-9.54, 7.99, 14.51], [-7.88, 0.81, 14.66], [-6.22, 4.01, 14.82], [-6.91, 9.04, 15.09], [-7.88, 7.33, 15.39], [-8.57, 5.47, 15.62], [-9.81, 0.13, 15.89], [-10.51, 8.66, 16.12], [-6.22, 6.94, 16.43], [-6.91, 1.6, 16.7], [-5.25, 4.8, 16.85], [-8.85, 7.99, 17.0], [-9.54, 2.66, 17.28], [-5.25, 0.94, 17.58], [-5.95, 9.46, 17.81], [-7.19, 4.12, 18.08], [-7.88, 2.27, 18.31], [-8.85, 0.55, 18.61], [-9.54, 5.59, 18.89], [-7.88, 8.79, 19.04], [-6.22, 1.61, 19.19], [-6.91, 6.64, 19.46], [-7.88, 4.93, 19.77], [-8.57, 3.07, 20.0], [-9.81, 8.11, 20.27], [-10.51, 6.26, 20.5], [-6.22, 4.54, 20.8], [-6.91, 9.66, 21.09], [-5.26, 2.45, 21.16], [-8.84, 5.61, 21.38], [-9.57, 0.3, 21.71], [-5.27, 8.91, 21.94], [-5.86, 7.04, 22.22], [-7.02, 1.74, 22.79], [-7.93, 10.29, 22.7], [-8.87, 8.57, 23.03], [-9.51, 3.54, 23.41], [-7.78, 6.41, 23.26], [-6.37, 9.38, 23.56], [-6.92, 4.31, 24.17], [-8.05, 2.65, 24.37], [-8.63, 0.74, 24.43], [-9.13, 6.19, 24.98], [-10.39, 4.68, 24.93], [-6.43, 2.2, 25.62], [-6.92, 6.96, 26.6], [-10.34, 10.15, 25.56], [-9.0, 3.25, 25.98], [-9.39, 8.91, 27.24], [-5.43, 8.5, 26.64], [-5.48, 4.51, 27.11], [-3.2, 4.74, 39.04], [-1.13, 3.72, 39.03], [-3.21, 2.16, 38.5], [-1.63, 0.08, 37.38], [-0.59, 2.15, 37.38], [-2.16, 4.23, 36.6], [-2.17, 1.64, 35.67], [-4.25, 2.67, 35.67], [-0.06, 3.2, 34.82], [-2.68, 3.2, 33.92], [-3.74, 1.12, 33.92], [-1.08, 1.12, 33.04], [-3.19, 4.74, 32.2], [-1.08, 3.77, 32.22], [-3.27, 2.11, 31.33], [-1.59, 0.05, 30.51], [-0.53, 2.15, 30.63], [-2.06, 4.17, 29.59], [-2.05, 1.66, 28.98], [-4.2, 2.47, 28.81], [-0.14, 2.94, 27.27], [-7.4, 6.82, 39.04], [-5.34, 5.8, 39.03], [-7.41, 4.23, 38.5], [-5.83, 2.16, 37.38], [-4.79, 4.23, 37.38], [-6.36, 6.31, 36.6], [-6.37, 3.72, 35.67], [-8.46, 4.75, 35.67], [-4.26, 5.27, 34.82], [-6.89, 5.27, 33.92], [-7.94, 3.19, 33.92], [-5.37, 3.21, 33.0], [-7.44, 6.82, 32.17], [-5.29, 5.75, 32.19], [-7.29, 4.52, 31.02], [-5.9, 2.17, 30.47], [-4.68, 4.17, 30.39], [-6.23, 6.13, 28.31], [-6.28, 3.56, 28.66], [-8.46, 4.65, 28.66], [-3.4, 5.03, 27.02], [-5.3, 0.59, 39.04], [-3.23, 9.95, 39.03], [-5.31, 8.38, 38.5], [-3.73, 6.31, 37.38], [-2.69, 8.38, 37.38], [-4.26, 0.08, 36.6], [-4.27, 7.87, 35.67], [-6.35, 8.9, 35.67], [-2.16, 9.42, 34.82], [-4.79, 9.42, 33.92], [-5.84, 7.35, 33.92], [-3.2, 7.32, 32.98], [-5.33, 0.55, 32.14], [-3.24, 9.92, 32.18], [-5.41, 8.14, 31.09], [-3.7, 6.23, 30.42], [-2.73, 8.37, 30.46], [-4.21, 10.31, 29.39], [-4.25, 7.72, 28.64], [-6.36, 8.97, 28.81], [-2.64, 0.87, 26.74], [-9.5, 2.67, 39.04], [-7.44, 1.65, 39.03], [-9.51, 0.08, 38.5], [-7.94, 8.39, 37.38], [-6.89, 0.08, 37.38], [-8.46, 2.16, 36.6], [-8.47, 9.94, 35.67], [-0.05, 0.6, 35.67], [-6.36, 1.12, 34.82], [-8.99, 1.12, 33.92], [-10.04, 9.42, 33.92], [-7.38, 9.43, 32.98], [-9.45, 2.75, 32.21], [-7.43, 1.65, 32.21], [-9.56, 10.26, 31.16], [-7.95, 8.4, 30.43], [-6.99, 0.14, 30.39], [-8.46, 2.22, 29.67], [-8.46, 9.95, 28.56], [-10.4, 0.92, 28.8], [-6.47, 1.19, 27.6], [-1.1, 8.89, 39.04], [-9.54, 7.88, 39.03], [-1.11, 6.31, 38.5], [-10.04, 4.24, 37.38], [-8.99, 6.3, 37.38], [-0.06, 8.38, 36.6], [-0.06, 5.79, 35.67], [-2.15, 6.82, 35.67], [-8.46, 7.35, 34.82], [-0.58, 7.35, 33.92], [-1.63, 5.27, 33.92], [-9.5, 5.27, 32.97], [-1.13, 8.89, 32.23], [-9.51, 7.84, 32.19], [-0.96, 6.52, 31.06], [-10.04, 4.3, 30.41], [-9.0, 6.41, 30.17], [-0.59, 8.89, 28.49], [-0.11, 5.68, 28.43], [-2.19, 6.81, 28.73], [-8.9, 7.04, 26.85]], "relaxed_positions_A": [[-4.79, 4.65, 7.04], [-4.94, 2.86, 7.82], [-0.46, 1.28, 7.21], [-1.65, 6.51, 7.82], [-0.07, 9.67, 8.24], [-3.26, 2.41, 8.42], [-4.32, 7.49, 8.37], [-0.05, 5.73, 8.66], [-0.67, 3.85, 9.2], [-2.01, 9.0, 9.23], [-2.65, 7.09, 9.41], [-3.63, 5.38, 9.71], [-4.31, 0.02, 10.14], [-2.61, 3.29, 10.34], [-0.99, 6.44, 10.32], [-1.65, 1.06, 10.7], [-2.64, 9.73, 10.99], [-3.34, 7.88, 11.14], [-4.55, 2.53, 11.53], [-5.26, 0.68, 11.76], [-0.97, 9.32, 12.01], [-1.65, 4.02, 12.33], [-0.02, 7.16, 12.41], [-3.59, 0.02, 12.63], [-4.29, 5.05, 12.9], [0.0, 3.34, 13.21], [-0.69, 1.48, 13.43], [-1.93, 6.52, 13.71], [-2.63, 4.67, 13.93], [-3.59, 2.95, 14.24], [-4.29, 7.99, 14.51], [-2.63, 0.81, 14.66], [-0.97, 4.01, 14.82], [-1.66, 9.04, 15.09], [-2.63, 7.33, 15.39], [-3.32, 5.47, 15.62], [-4.56, 0.13, 15.89], [-5.25, 8.66, 16.12], [-0.97, 6.94, 16.43], [-1.66, 1.6, 16.7], [0.0, 4.8, 16.85], [-3.59, 7.99, 17.0], [-4.29, 2.66, 17.28], [0.0, 0.94, 17.58], [-0.69, 9.46, 17.81], [-1.93, 4.12, 18.08], [-2.63, 2.27, 18.31], [-3.59, 0.55, 18.61], [-4.29, 5.59, 18.89], [-2.63, 8.79, 19.04], [-0.97, 1.61, 19.19], [-1.66, 6.64, 19.46], [-2.63, 4.93, 19.77], [-3.32, 3.07, 20.0], [-4.56, 8.11, 20.27], [-5.25, 6.26, 20.5], [-0.97, 4.54, 20.8], [-1.7, 9.6, 21.09], [0.07, 2.45, 21.29], [-3.6, 5.57, 21.37], [-4.37, 0.32, 21.93], [-0.0, 8.92, 21.92], [-0.69, 7.06, 22.18], [-1.89, 1.74, 22.48], [-2.59, 10.23, 22.75], [-3.6, 8.53, 23.0], [-4.44, 2.95, 23.41], [-2.65, 6.38, 23.31], [-0.93, 9.54, 23.56], [-1.89, 4.46, 24.33], [-2.45, 2.65, 24.13], [-3.12, 0.64, 24.51], [-4.31, 5.57, 24.62], [-5.33, 4.0, 24.97], [-1.18, 2.0, 25.51], [-1.34, 10.69, 27.48], [-5.32, 0.81, 24.31], [-3.62, 2.93, 25.73], [-4.9, 1.57, 27.67], [-1.83, 7.55, 26.5], [-1.88, 3.98, 27.65], [-10.04, 4.65, 7.04], [-10.2, 2.86, 7.82], [-5.71, 1.28, 7.21], [-6.9, 6.51, 7.82], [-5.32, 9.67, 8.24], [-8.51, 2.41, 8.42], [-9.57, 7.49, 8.37], [-5.31, 5.73, 8.66], [-5.93, 3.85, 9.2], [-7.26, 9.0, 9.23], [-7.91, 7.09, 9.41], [-8.89, 5.38, 9.71], [-9.57, 0.02, 10.14], [-7.87, 3.29, 10.34], [-6.24, 6.44, 10.32], [-6.9, 1.06, 10.7], [-7.89, 9.73, 10.99], [-8.6, 7.88, 11.14], [-9.81, 2.53, 11.53], [-0.01, 0.68, 11.76], [-6.22, 9.32, 12.01], [-6.9, 4.02, 12.33], [-5.27, 7.16, 12.41], [-8.85, 0.02, 12.63], [-9.54, 5.05, 12.9], [-5.25, 3.34, 13.21], [-5.95, 1.48, 13.43], [-7.19, 6.52, 13.71], [-7.88, 4.67, 13.93], [-8.85, 2.95, 14.24], [-9.54, 7.99, 14.51], [-7.88, 0.81, 14.66], [-6.22, 4.01, 14.82], [-6.91, 9.04, 15.09], [-7.88, 7.33, 15.39], [-8.57, 5.47, 15.62], [-9.81, 0.13, 15.89], [-10.51, 8.66, 16.12], [-6.22, 6.94, 16.43], [-6.91, 1.6, 16.7], [-5.25, 4.8, 16.85], [-8.85, 7.99, 17.0], [-9.54, 2.66, 17.28], [-5.25, 0.94, 17.58], [-5.95, 9.46, 17.81], [-7.19, 4.12, 18.08], [-7.88, 2.27, 18.31], [-8.85, 0.55, 18.61], [-9.54, 5.59, 18.89], [-7.88, 8.79, 19.04], [-6.22, 1.61, 19.19], [-6.91, 6.64, 19.46], [-7.88, 4.93, 19.77], [-8.57, 3.07, 20.0], [-9.81, 8.11, 20.27], [-10.51, 6.26, 20.5], [-6.22, 4.54, 20.8], [-6.89, 9.64, 21.06], [-5.28, 2.44, 21.22], [-8.84, 5.61, 21.38], [-9.54, 0.28, 21.62], [-5.28, 8.88, 21.96], [-5.94, 7.02, 22.18], [-7.02, 1.68, 22.77], [-7.91, 10.26, 22.68], [-8.87, 8.53, 22.92], [-9.63, 3.09, 23.3], [-7.91, 6.49, 23.54], [-6.34, 9.35, 23.55], [-7.14, 4.37, 24.21], [-8.19, 2.57, 24.36], [-8.56, 0.54, 24.42], [-8.9, 7.1, 25.54], [-10.01, 5.71, 26.51], [-6.4, 2.34, 25.49], [-6.35, 7.33, 26.65], [-10.45, 10.25, 25.61], [-8.81, 2.43, 26.25], [-9.46, 9.41, 27.48], [-5.49, 9.26, 26.85], [-4.96, 4.64, 26.92], [-3.57, 5.51, 39.2], [-1.51, 4.49, 39.19], [-3.58, 2.92, 38.66], [-2.01, 0.85, 37.54], [-0.96, 2.92, 37.54], [-2.54, 5.0, 36.77], [-2.54, 2.4, 35.83], [-4.63, 3.44, 35.83], [-0.43, 3.96, 34.98], [-3.06, 3.96, 34.09], [-4.11, 1.88, 34.08], [-1.48, 1.9, 33.16], [-3.56, 5.49, 32.34], [-1.48, 4.51, 32.32], [-3.6, 2.97, 31.35], [-2.13, 0.89, 30.6], [-0.91, 2.91, 30.69], [-2.33, 4.99, 29.4], [-2.48, 2.55, 28.93], [-4.78, 3.36, 28.68], [-0.16, 2.93, 27.0], [-7.78, 7.58, 39.2], [-5.71, 6.56, 39.19], [-7.79, 4.99, 38.66], [-6.21, 2.92, 37.54], [-5.16, 4.99, 37.54], [-6.74, 7.07, 36.77], [-6.74, 4.48, 35.83], [-8.83, 5.51, 35.83], [-4.63, 6.03, 34.98], [-7.26, 6.03, 34.09], [-8.31, 3.96, 34.08], [-5.74, 3.95, 33.14], [-7.82, 7.61, 32.37], [-5.65, 6.5, 32.38], [-7.6, 5.36, 31.12], [-6.19, 2.91, 30.61], [-5.06, 4.95, 30.49], [-5.44, 6.27, 28.07], [-6.96, 4.31, 28.92], [-8.84, 5.53, 28.71], [-2.91, 4.94, 26.19], [-5.68, 1.36, 39.2], [-3.61, 10.71, 39.19], [-5.69, 9.15, 38.66], [-4.11, 7.07, 37.54], [-3.06, 9.14, 37.54], [-4.64, 0.84, 36.77], [-4.64, 8.63, 35.83], [-6.73, 9.66, 35.83], [-2.53, 10.18, 34.98], [-5.16, 10.18, 34.09], [-6.21, 8.11, 34.08], [-3.58, 8.11, 33.14], [-5.7, 1.31, 32.32], [-3.63, 10.67, 32.33], [-5.81, 8.88, 31.2], [-4.08, 7.01, 30.64], [-3.01, 9.11, 30.61], [-4.69, 11.22, 29.57], [-4.57, 8.66, 28.98], [-6.75, 9.7, 28.91], [-3.0, 1.18, 26.83], [-9.88, 3.43, 39.2], [-7.81, 2.41, 39.19], [-9.89, 0.84, 38.66], [-8.31, 9.15, 37.54], [-7.27, 0.84, 37.54], [-8.84, 2.92, 36.77], [-8.84, 10.71, 35.83], [-0.43, 1.36, 35.83], [-6.74, 1.88, 34.98], [-9.36, 1.88, 34.09], [-10.42, 10.18, 34.08], [-7.77, 10.2, 33.13], [-9.85, 3.49, 32.34], [-7.8, 2.43, 32.33], [-9.98, 11.02, 31.29], [-8.32, 9.16, 30.6], [-7.32, 0.89, 30.56], [-8.91, 2.95, 29.82], [-8.81, 10.71, 28.8], [-10.98, 1.41, 28.94], [-7.01, 1.9, 27.5], [-1.47, 9.66, 39.2], [-9.91, 8.64, 39.19], [-1.48, 7.07, 38.66], [-10.41, 5.0, 37.54], [-9.37, 7.07, 37.54], [-0.43, 9.15, 36.77], [-0.44, 6.55, 35.83], [-2.53, 7.59, 35.83], [-8.84, 8.11, 34.98], [-0.96, 8.11, 34.09], [-2.01, 6.03, 34.08], [-9.87, 6.01, 33.12], [-1.5, 9.7, 32.35], [-9.9, 8.6, 32.36], [-1.4, 7.22, 31.24], [-10.38, 5.07, 30.56], [-9.38, 7.16, 30.48], [-0.61, 9.22, 28.66], [-0.41, 6.64, 28.69], [-2.71, 7.4, 28.8], [-8.23, 7.84, 27.32]], "largest_force_eV_per_A": 0.038}, "notes_on_the_results": {"warnings": ["CaSb₂O₆'s bare levels, and so the dipole, are those of its partly filled plane, and may be far from a real surface's. So may the line-up, where the crystals hardly bond.", "The Fermi level has reached r²SCAN's own conduction band, whose carriers hold it back, so the barriers are less sure. The edges are read just behind the relaxed atoms.", "The joined cell has rearranged, moving an atom of O in CaSb₂O₆ by 4.1 Å and an atom of Sc in ScNi₂ by 2.7 Å, and another search could end elsewhere.", "The crystals have begun to react or mix, and the values include that. These atoms have lost at least half of their shortest bonds to their own crystal, and are bonded to the other: 8 O of CaSb₂O₆ (from Sb to Sc), 3 Sb of CaSb₂O₆ (from O to Ni), 2 O of CaSb₂O₆ (from Sb to Ni) and 1 Sc of ScNi₂ (from Ni to O)."]}, "run_times": ["structure search with the learned potential PET-MAD and D3 (267 atoms): 1,158 s on 16 vCPUs (Intel Xeon).", "r²SCAN+rVV10 potentials and edges of a bulk crystal in our DFT code (9 atoms): 4 s on 16 vCPUs (AMD EPYC).", "HSE06 band edges of a bulk crystal in our DFT code (9 atoms): 10 s on 16 vCPUs (AMD EPYC).", "r²SCAN+rVV10 relaxation of a slab in our DFT code, 5 runs (105 to 267 atoms): 73 to 3,650 s each on 16 vCPUs (Intel Xeon).", "r²SCAN+rVV10 single point of a slab in our DFT code (267 atoms): 563 s on 60 vCPUs (Intel Xeon).", "r²SCAN+rVV10 single point of a slab in our DFT code, 2 runs (105 to 162 atoms): 98 to 272 s each on 16 vCPUs (Intel Xeon)."]}